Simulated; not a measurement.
{"material": "Pm-3m PrMg(110) on Ama2 Sr₂GeSe₄(100)", "family": "metals on semiconductors and insulators", "design": {"substrate": "Sr2GeSe4", "film": "PrMg", "fit": 1}, "method": "One abrupt interface between two stoichiometric slabs in vacuum, at 0 K, with the film strained to the substrate. Indices are on the axes of each space group's standard setting. Each crystal was relaxed beforehand in r²SCAN+rVV10 in VASP. The learned potential PET-MAD ranked its faces and endings, and with D3 chose the arrangement, and but for magnetic metals and some other magnets set the film's thinning and inner displacements and each slab's far face, which DFT holds as they are. r²SCAN+rVV10 in our DFT code (PAW, 480 eV, dipole correction) relaxed up to 6 Å on each side of the interface, and the same atoms of each slab alone, for up to three pairs of endings. The values are those of the pair with the highest work of separation less the cost of its two cuts, which is the potential's less what the bare slabs gain in DFT. Band edges are those of the unstrained bulk crystals in HSE06, plus any spin–orbit shift from r²SCAN in VASP, lined up by the atoms' potentials in each slab's middle, and followed to the interface along any field there.", "check_against_measurements": {"summary": "The barriers were compared with published measurements on 249 pairs, whatever face was measured and with a pair's two barriers related by its measured gap, and were 0.45 eV off for electrons and 0.53 for holes (root mean square), with the largest misses on wide gaps. Their differences between two substrates under one metal beat predicting none, though for electrons only narrowly without the gaps of over 5 eV, but those between two metals on one substrate didn't: they were 0.44 eV off against 0.38, though 70% of those measured at 0.2 eV or more had the right sign. The works were compared with those of 62 pairs, mostly from liquid drops on ceramics or glass and then raised by 28% (the median by which the solid metals' calculated surface energies exceed their liquids' measured surface tensions), and were 0.76 J/m² too high on average, most of all on nitrides, SiC and diamond, and their differences were worse than predicting none (1.04 against 0.54 J/m²). The dipole is unchecked. Where two metals' barriers were calculated to differ by 0.65 eV or more, the measured difference was typically a third of that, so a ranking of metals is the calculation's, and may not hold in real contacts. The 25 electron barriers that were calculated at 0.6 eV or less, with 1.5 eV or more for holes, were 0.5 eV too low on average. About a fifth of the library was added after this comparison: most of its magnets, ordered alloys and semimetals, every crystal of over 24 atoms, and those with Pr, Nd or a noble gas. Eleven electron barriers with those metals, seven of them Cr's, were then 0.77 eV off, or 0.43 without Cr on BN, which was 2.2 eV too low. Three more were stopped unfinished.", "properties": {"electron barrier": {"bar": "missed, with an error in a change of substrate of 0.63 eV, against a bar of 0.40 and 1.31 for predicting no change", "least_change_taken_as_resolved": "0.65 eV"}, "hole barrier": {"bar": "missed, with an error in a change of substrate of 0.80 eV, against a bar of 0.40 and 1.71 for predicting no change", "least_change_taken_as_resolved": "0.8 eV"}}, "failed": {"a barrier's change between two metals on one substrate": "an error of 0.44 eV, against a bar of 0.40 and 0.38 for predicting no change", "work of separation": "an error in a change of 1.04 J/m², against a bar of 0.45 and 0.54 for predicting no change"}}, "known_limit": "Against measurements of liquid metals on crystals with a gap, this method's works of separation did worse than predicting no change. They are those of ideal, clean faces, and can be many times the measured ones, above all on diamond, SiC and nitrides.", "warnings": ["The 4f electrons of Pr are held in the core, as for a trivalent atom, by pslibrary's PAW files with an added f projector that was set by agreement with VASP.", "Nothing tests how far the two crystals would react in time, or whether this interface could be grown. Other faces, endings or oxygen contents can give very different values."], "caution": "Some of these results are doubtful; see the notes after them.", "substrate": {"formula": "Sr2GeSe4", "space_group": "Ama2", "lattice_lengths_A": [10.294, 10.559, 7.439], "face": "(100)", "cells_in_the_ending": 2, "outer_planes_before_relaxing": "Sr, Se₂ at 0.6 Å, Sr₂Ge₂Se₄ at 2.6 Å", "on_the_relaxed_bare_face": "each element's outermost atom lies at a depth of 0.0 Å for Sr, 0.2 Å for Se and 2.1 Å for Ge", "hse06_gap_eV": 2.63, "r2scan_rvv10_gap_without_spin_orbit_coupling_eV": 2.13, "spin_orbit_coupling_included": true, "bare_ionisation_energy_eV": 5.09, "bare_electron_affinity_eV": 2.46}, "film": {"formula": "PrMg", "space_group": "Pm-3m", "lattice_lengths_A": [3.909, 3.909, 3.909], "face": "(110)", "cells_in_the_ending": 1, "outer_planes_before_relaxing": "PrMg, PrMg at 2.8 Å", "on_the_relaxed_bare_face": "each element's outermost atom lies at a depth of 0.0 Å for Pr and 0.5 Å for Mg", "note": "The lattice lengths are the unstrained crystal's, and the bare levels the strained film's.", "bare_work_function_eV": 3.25}, "fit": "4 cells of PrMg(110) on 2 of Sr₂GeSe₄(100), with [001] along [001], in 78.6 Å² and 96 atoms; the film is strained by −4.5% and −4.9% in the plane and +3.1% along its normal", "values": {"electron_barrier_eV": 0.68, "hole_barrier_eV": 1.95, "work_of_separation_J_per_m2": 1.74, "shortest_distance_across_A": 2.53, "interface_dipole_eV": 0.1}, "standard_errors": {}, "definitions": {"electron_barrier_eV": "The substrate's conduction edge less the Fermi level.", "hole_barrier_eV": "The Fermi level less the substrate's valence edge.", "work_of_separation_J_per_m2": "The energy to part the interface into two relaxed slabs, with the film still strained.", "shortest_distance_across_A": "The shortest distance between an atom of the substrate and one of the film.", "interface_dipole_eV": "How far joining raises the film's levels against the substrate's, from where a common vacuum level puts them."}, "search": ["the learned potential PET-MAD, with D3's dispersion, relaxed 32 placings, and has a work of separation of 1.81 J/m² for this one", "Sr₂GeSe₄(100) is made neutral by a partly filled outer plane, and ends, before relaxing and in 2 cells of its face, in Sr, Se₂ at 0.6 Å, Sr₂Ge₂Se₄ at 2.6 Å", "PrMg ends, before relaxing and in one cell of its face, in PrMg, PrMg at 2.8 Å", "the potential has no spin, and was given La in place of Pr"], "other_endings": [], "bonding": "shortest distance across 2.53 Å (Mg–Se, the film's atom first); contacts within 1.17 times their covalent radii and 0.7 Å of both atoms' shortest: Mg–Se 2.5 per nm² at 2.53–2.54 Å, Pr–Se 12.7 per nm² at 2.84–3.43 Å, Pr–Ge 3.8 per nm² at 2.94–3.59 Å, Pr–Sr 1.3 per nm² at 3.75 Å, Mg–Sr 1.3 per nm² at 3.81 Å", "structure": {"cell_A": [[4.284, 6.081, 0.0], [-8.632, 6.081, 0.0], [0.0, 0.0, 48.0]], "symbols": "Sr Se Se Sr Ge Se Se Sr Ge Se Se Se Se Sr Sr Se Se Sr Ge Se Se Sr Ge Se Se Se Se Sr Sr Se Se Sr Ge Se Se Sr Ge Se Se Se Se Sr Sr Se Se Sr Ge Se Se Sr Ge Se Se Se Se Sr Pr Mg Pr Mg Pr Mg Pr Mg Pr Mg Pr Mg Pr Mg Pr Mg Pr Mg Pr Mg Pr Mg Pr Mg Pr Mg Pr Mg Pr Mg Pr Mg Pr Mg Pr Mg Pr Mg Pr Mg", "substrate_atoms": 56, "positions_from_the_learned_potential_A": [[-8.51, 6.02, 7.36], [-5.49, 6.53, 7.68], [1.46, 6.85, 7.6], [0.64, 4.69, 9.67], [-4.46, 7.77, 9.42], [0.23, 1.73, 9.61], [-4.86, 10.13, 9.5], [-5.51, 4.27, 9.89], [-2.15, 1.95, 9.53], [-2.14, 7.58, 9.16], [-2.49, 4.26, 9.38], [-5.17, 6.9, 11.51], [1.23, 7.05, 11.51], [-4.35, 12.15, 12.06], [-2.14, 6.19, 11.98], [-0.35, 3.5, 12.68], [-2.53, 9.58, 12.68], [-4.61, 8.29, 14.63], [0.35, 4.64, 14.63], [-7.17, 6.77, 14.63], [2.68, 5.08, 14.63], [-2.43, 2.21, 14.63], [-6.11, 4.64, 14.63], [-0.72, 6.77, 14.63], [-3.78, 5.08, 14.63], [-0.35, 3.5, 16.58], [-2.53, 9.58, 16.58], [-8.63, 6.08, 17.2], [-2.17, 6.08, 17.2], [-5.22, 6.93, 17.83], [1.24, 6.93, 17.83], [0.73, 4.53, 19.78], [-4.38, 7.97, 19.78], [0.15, 1.6, 19.78], [-4.75, 10.32, 19.78], [-5.73, 4.53, 19.78], [-2.21, 1.89, 19.78], [-2.02, 7.69, 19.78], [-2.57, 4.23, 19.78], [-5.22, 6.93, 21.73], [1.24, 6.93, 21.73], [-8.36, 6.24, 22.45], [-1.9, 6.33, 22.49], [0.0, 3.56, 23.27], [-2.82, 9.45, 23.19], [-5.68, 8.87, 23.99], [0.66, 4.54, 25.64], [-6.83, 6.55, 25.67], [2.78, 5.63, 24.87], [-2.53, 2.25, 24.38], [-1.65, 10.08, 25.22], [-0.79, 6.62, 25.82], [-3.95, 4.7, 23.87], [-1.48, 2.62, 27.24], [-4.26, 9.1, 26.87], [-3.83, 6.28, 26.28], [-0.53, 8.72, 40.64], [-1.59, 2.64, 40.2], [1.59, 7.22, 37.49], [-3.78, 4.18, 37.82], [-0.59, 8.76, 34.72], [-1.64, 2.68, 34.72], [2.18, 6.78, 32.29], [-3.35, 3.73, 31.58], [-0.14, 8.42, 28.21], [-1.33, 2.13, 29.75], [3.78, 5.68, 40.64], [-5.91, 5.68, 40.2], [-2.72, 10.26, 37.49], [0.54, 1.14, 37.82], [3.73, 5.72, 34.72], [-5.96, 5.72, 34.72], [-2.35, 9.95, 31.99], [-7.57, 6.92, 31.16], [3.91, 5.73, 27.66], [-5.37, 5.47, 29.33], [-2.68, 5.68, 40.64], [0.55, 5.68, 40.2], [-0.55, 4.18, 37.49], [-1.64, 7.22, 37.82], [-2.73, 5.72, 34.72], [0.5, 5.72, 34.72], [-0.05, 3.83, 32.16], [-0.99, 6.98, 31.6], [-1.85, 5.19, 28.86], [1.19, 5.56, 29.59], [1.64, 2.64, 40.64], [-3.76, 8.72, 40.2], [-4.86, 7.22, 37.49], [2.68, 4.18, 37.82], [1.59, 2.68, 34.72], [-3.82, 8.76, 34.72], [-4.34, 6.92, 32.04], [-5.52, 9.89, 31.23], [1.64, 2.58, 28.08], [-3.52, 8.37, 29.26]], "relaxed_positions_A": [[-8.51, 6.02, 7.36], [-5.49, 6.53, 7.68], [1.46, 6.85, 7.6], [0.64, 4.69, 9.67], [-4.46, 7.77, 9.42], [0.23, 1.73, 9.61], [-4.86, 10.13, 9.5], [-5.51, 4.27, 9.89], [-2.15, 1.95, 9.53], [-2.14, 7.58, 9.16], [-2.49, 4.26, 9.38], [-5.17, 6.9, 11.51], [1.23, 7.05, 11.51], [-4.35, 12.15, 12.06], [-2.14, 6.19, 11.98], [-0.35, 3.5, 12.68], [-2.53, 9.58, 12.68], [-4.61, 8.29, 14.63], [0.35, 4.64, 14.63], [-7.17, 6.77, 14.63], [2.68, 5.08, 14.63], [-2.43, 2.21, 14.63], [-6.11, 4.64, 14.63], [-0.72, 6.77, 14.63], [-3.78, 5.08, 14.63], [-0.35, 3.5, 16.58], [-2.53, 9.58, 16.58], [-8.63, 6.08, 17.2], [-2.17, 6.08, 17.2], [-5.22, 6.93, 17.83], [1.24, 6.93, 17.83], [0.73, 4.53, 19.78], [-4.38, 7.97, 19.78], [0.15, 1.6, 19.78], [-4.75, 10.32, 19.78], [-5.73, 4.53, 19.78], [-2.21, 1.89, 19.78], [-2.02, 7.69, 19.78], [-2.57, 4.23, 19.78], [-5.22, 6.93, 21.73], [1.24, 6.93, 21.73], [-8.43, 6.31, 22.43], [-1.89, 6.16, 22.42], [-0.08, 3.51, 22.86], [-2.99, 9.15, 23.63], [-6.08, 9.08, 24.11], [0.96, 4.98, 26.49], [-6.76, 6.6, 25.91], [2.8, 5.82, 25.0], [-2.39, 2.45, 24.37], [-1.64, 10.1, 25.47], [-0.72, 6.71, 26.03], [-4.14, 4.68, 23.86], [-1.44, 2.88, 27.28], [-4.29, 9.34, 27.04], [-3.73, 6.72, 25.93], [0.03, 8.46, 40.73], [-1.02, 2.38, 40.29], [2.16, 6.96, 37.58], [-3.21, 3.92, 37.91], [-0.02, 8.5, 34.81], [-1.08, 2.41, 34.81], [2.16, 6.91, 32.22], [-3.26, 3.84, 31.68], [-0.02, 8.58, 28.29], [-1.3, 2.31, 29.74], [4.35, 5.42, 40.73], [-5.34, 5.42, 40.29], [-2.15, 10.0, 37.58], [1.11, 0.88, 37.91], [4.3, 5.46, 34.81], [-5.39, 5.46, 34.81], [-2.22, 10.05, 32.02], [-7.61, 6.95, 31.1], [3.83, 5.96, 27.73], [-5.42, 5.61, 29.16], [-2.11, 5.42, 40.73], [1.12, 5.42, 40.29], [0.02, 3.92, 37.58], [-1.07, 6.96, 37.91], [-2.16, 5.46, 34.81], [1.07, 5.46, 34.81], [0.02, 3.93, 32.15], [-1.01, 7.05, 31.68], [-1.94, 5.38, 28.94], [1.17, 5.69, 29.53], [2.21, 2.38, 40.73], [-3.2, 8.46, 40.29], [-4.3, 6.96, 37.58], [3.25, 3.92, 37.91], [2.15, 2.41, 34.81], [-3.25, 8.5, 34.81], [-4.36, 6.96, 31.98], [-5.43, 10.05, 31.22], [1.68, 2.71, 28.21], [-3.47, 8.57, 29.32]], "largest_force_eV_per_A": 0.065}, "notes_on_the_results": {"warnings": ["Sr₂GeSe₄'s bare levels, and so the dipole, are those of its partly filled plane, and may be far from a real surface's. So may the line-up, where the crystals hardly bond.", "The joined cell has rearranged, moving an atom of Sr in Sr₂GeSe₄ by 2.3 Å and an atom of Pr in PrMg by 1.6 Å, and another search could end elsewhere.", "The crystals have begun to react or mix, and the values include that. These atoms have lost at least half of their shortest bonds to their own crystal, and are bonded to the other: 1 Ge of Sr₂GeSe₄ (from Se to Pr) and 2 Se of Sr₂GeSe₄ (from Ge to Mg)."]}, "run_times": ["structure search with the learned potential PET-MAD and D3 (96 atoms): 166 s on 16 vCPUs (AMD EPYC).", "r²SCAN+rVV10 potentials and edges of a bulk crystal in our DFT code (14 atoms): 10 s on 16 vCPUs (AMD EPYC).", "HSE06 band edges of a bulk crystal in our DFT code (14 atoms): 34 s on 16 vCPUs (AMD EPYC).", "r²SCAN+rVV10 relaxation of a slab in our DFT code, 4 runs (40 to 96 atoms): 59 to 1,347 s each on 16 vCPUs (AMD EPYC, Intel Xeon).", "r²SCAN+rVV10 single point of a slab in our DFT code, 3 runs (40 to 96 atoms): 74 to 250 s each on 16 vCPUs (Intel Xeon)."]}